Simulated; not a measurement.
{"material": "I4/mmm Ba₄As₂O(101) on R-3m Sr₃P₂O₈(0001)", "family": "junctions of semiconductors and insulators", "design": {"substrate": "Sr3P2O8", "film": "Ba4As2O", "fit": 1}, "method": "One abrupt interface between two stoichiometric slabs in vacuum, at 0 K, with the film strained to the substrate. The bulk runs that line the slabs up are on that build too, but HSE06's edges are from an earlier one, and keep the places that they have there against the middle of r²SCAN+rVV10's gap. Indices are on the axes of each space group's standard setting. Each crystal was relaxed beforehand in r²SCAN+rVV10 in VASP. The learned potential PET-MAD ranked its faces and endings, and with D3 chose the arrangement, and but for magnetic metals and some other magnets set the film's thinning and inner displacements and each slab's far face, which DFT at first holds as they are. On earlier builds of our DFT code (PAW, 480 eV, dipole correction), r²SCAN+rVV10 first relaxed up to 6 Å on each side of the interface, and the same atoms of each slab alone, for up to three pairs of endings. The reported pair is the one that then had the highest work of separation less the cost of its two cuts, which is the potential's less what the bare slabs gain in DFT. Our DFT code's own optimiser moved every atom of the film, in the joined cell and alone, and the substrate's outer layers in the joined cell. The bare substrate stayed as it was. In the joined cell and the film alone the film also started from the evenly strained crystal's heights, and the lower result counts. Band edges are those of the unstrained bulk crystals in HSE06, plus any spin–orbit shift, lined up by the atoms' potentials in each slab's middle, and followed to the interface along any field there. The spin–orbit shifts of Sr₃P₂O₈ and Ba₄As₂O are from r²SCAN in VASP.", "check_against_measurements": {"summary": "The valence offsets were compared with published measurements on 103 pairs, whatever face was measured, and the conduction offsets on 40, many of them derived from measured gaps. They were 0.91 and 0.93 eV off (root mean square). Half of the valence offsets were within 0.38 eV, but 19 missed by over 1 eV, and the worst by 3.9 eV. Sorted afterwards, those with a face that is said to be made neutral by a partly filled plane, or with a warning of a field, did no better than predicting no change, and those with a gap of over 6 eV were about 1.2 eV off. The work and the dipole are unchecked. About a fifth of the library was added after this comparison: most of its magnets, ordered alloys and semimetals, every crystal of over 24 atoms, and those with Pr, Nd or a noble gas.", "properties": {"valence offset": {"bar": "missed, with a mean error in a change of 0.92 eV, against a bar of 0.35 and 1.76 for predicting no change", "least_change_taken_as_resolved": "0.95 eV"}, "conduction offset": {"bar": "missed, with a mean error in a change of 0.70 eV, against a bar of 0.35 and 1.42 for predicting no change", "least_change_taken_as_resolved": "0.95 eV"}}}, "known_limit": "Our DFT code often warns that a k-mesh, which is shifted off Γ, lacks the crystal's symmetry. For 107 bulk crystals with that warning, the HSE06 gaps were within 0.1 eV of VASP's. Its effect on the slabs is untested.", "warnings": ["Nothing tests how far the two crystals would react in time, or whether this interface could be grown. Other faces, endings or oxygen contents can give very different values."], "caution": "Some of these results are doubtful; see the notes after them.", "substrate": {"formula": "Sr3P2O8", "space_group": "R-3m", "lattice_lengths_A": [5.363, 5.363, 19.742], "face": "(0001)", "cells_in_the_ending": 1, "outer_planes_before_relaxing": "Sr, O₃ at 0.5 Å, P at 1.1 Å, SrO₂ at 2.5 Å", "on_the_relaxed_bare_face": "each element's outermost atom lies at a depth of 0.0 Å for Sr, 0.4 Å for O and 0.9 Å for P", "hse06_gap_eV": 7.53, "r2scan_rvv10_gap_without_spin_orbit_coupling_eV": 6.48, "spin_orbit_coupling_included": true, "bare_ionisation_energy_eV": 5.38, "bare_electron_affinity_eV": -2.15}, "film": {"formula": "Ba4As2O", "space_group": "I4/mmm", "lattice_lengths_A": [5.136, 5.136, 17.242], "face": "(101)", "cells_in_the_ending": 1, "outer_planes_before_relaxing": "Ba, As at 0.9 Å, Ba at 1.6 Å, As at 2.3 Å", "on_the_relaxed_bare_face": "each element's outermost atom lies at a depth of 0.0 Å for Ba, 0.7 Å for As and 3.1 Å for O", "note": "The lattice lengths are the unstrained crystal's, and the bare levels the strained film's.", "hse06_gap_eV": 1.13, "r2scan_rvv10_gap_without_spin_orbit_coupling_eV": 0.93, "spin_orbit_coupling_included": true, "bare_ionisation_energy_eV": 2.9, "bare_electron_affinity_eV": 1.77}, "fit": "2 cells of Ba₄As₂O(101) on 4 of Sr₃P₂O₈(0001), with [010] along [1-210], in 99.6 Å² and 226 atoms; the film is strained by +4.4% and +3.3% in the plane, and started at −2.5% along its normal", "values": {"valence_offset_eV": 3.64, "conduction_offset_eV": -2.76, "work_of_separation_J_per_m2": 0.91, "shortest_distance_across_A": 2.77, "interface_dipole_eV": 1.15, "alignment": "straddling (type I), with the lower conduction edge in Ba₄As₂O and the higher valence edge in Ba₄As₂O"}, "standard_errors": {}, "definitions": {"valence_offset_eV": "The film's valence edge less the substrate's.", "conduction_offset_eV": "The film's conduction edge less the substrate's.", "work_of_separation_J_per_m2": "The energy to part the interface into two relaxed slabs, with the film still strained.", "shortest_distance_across_A": "The shortest distance between an atom of the substrate and one of the film.", "interface_dipole_eV": "How far joining raises the film's levels against the substrate's, from where a common vacuum level puts them."}, "search": ["the learned potential PET-MAD, with D3's dispersion, relaxed 32 placings of 2 pairs of endings, and has a work of separation of 0.91 J/m² for this one", "Sr₃P₂O₈ ends, before relaxing and in one cell of its face, in Sr, O₃ at 0.5 Å, P at 1.1 Å, SrO₂ at 2.5 Å", "Ba₄As₂O ends, before relaxing and in one cell of its face, in Ba, As at 0.9 Å, Ba at 1.6 Å, As at 2.3 Å"], "other_endings": ["ranked 0.02 J/m² behind, while the films were nearly rigid, was the pair with Ba₄As₂O ending in BaO, Ba at 0.9 Å, As at 1.8 Å, Ba at 2.5 Å", "only the first pair of endings had its film freed, so the others' values aren't given", "another pair of endings tied with the first, in that ranking or in the potential's alone"], "bonding": "shortest distance across 2.77 Å (Ba–O, the film's atom first); contacts within 1.17 times their covalent radii and 0.7 Å of both atoms' shortest: Ba–O 8.0 per nm² at 2.77–2.93 Å, As–Sr 4.0 per nm² at 3.03–3.30 Å", "structure": {"cell_A": [[5.363, 0.0, 0.0], [0.0, 18.579, 0.0], [0.0, 0.0, 56.0]], "symbols": "Sr O O O P O Sr O P O O O Sr Sr O O O P O Sr O P O O O Sr Sr O O O P O Sr O P O O O Sr Sr O O O P O Sr O P O O O Sr Sr O O O P O Sr O P O O O Sr Sr O O O P O Sr O P O O O Sr Sr O O O P O Sr O P O O O Sr Sr O O O P O Sr O P O O O Sr Sr O O O P O Sr O P O O O Sr Sr O O O P O Sr O P O O O Sr Sr O O O P O Sr O P O O O Sr Sr O O O P O Sr O P O O O Sr Ba O Ba As Ba As Ba Ba O Ba As Ba As Ba Ba O Ba As Ba As Ba Ba O Ba As Ba As Ba Ba O Ba As Ba As Ba Ba O Ba As Ba As Ba Ba O Ba As Ba As Ba Ba O Ba As Ba As Ba Ba O Ba As Ba As Ba Ba O Ba As Ba As Ba", "substrate_atoms": 156, "positions_from_the_learned_potential_A": [[0.0, 18.58, 6.78], [3.94, 2.27, 7.15], [1.43, 2.28, 7.15], [2.67, 0.1, 7.14], [2.68, 1.55, 7.69], [5.36, 18.57, 9.09], [0.0, 3.1, 9.09], [2.68, 1.54, 9.23], [5.36, 18.58, 10.62], [1.42, 3.92, 11.13], [3.94, 3.91, 11.13], [0.0, 1.46, 11.13], [2.68, 1.55, 11.65], [-0.0, 3.1, 13.21], [1.26, 0.73, 13.75], [4.11, 0.73, 13.75], [2.68, 3.19, 13.75], [2.68, 4.64, 14.27], [0.0, 3.1, 15.64], [2.68, 1.55, 15.72], [2.68, 4.64, 15.8], [0.0, 3.1, 17.17], [4.11, 2.37, 17.69], [1.26, 2.37, 17.69], [-0.0, 4.55, 17.69], [2.68, 4.64, 18.23], [2.68, 1.55, 19.79], [1.34, 3.81, 20.32], [4.17, 3.84, 20.41], [0.04, 1.64, 20.31], [0.08, 3.08, 20.85], [3.01, 1.48, 22.32], [5.29, 0.07, 22.34], [0.18, 3.02, 22.38], [2.8, 1.57, 23.84], [1.48, 0.89, 24.24], [3.96, 0.87, 24.59], [2.78, 3.04, 24.32], [0.22, 3.07, 24.71], [2.68, 4.64, 6.78], [1.26, 6.91, 7.15], [4.12, 6.93, 7.15], [5.35, 4.75, 7.14], [5.36, 6.19, 7.69], [2.68, 4.64, 9.09], [2.68, 7.75, 9.09], [5.36, 6.18, 9.23], [2.68, 4.64, 10.62], [4.1, 8.56, 11.13], [1.26, 8.56, 11.13], [2.68, 6.1, 11.13], [5.36, 6.19, 11.65], [2.68, 7.74, 13.21], [3.94, 5.37, 13.75], [1.42, 5.37, 13.75], [-0.0, 7.84, 13.75], [5.36, 9.29, 14.27], [2.68, 7.74, 15.64], [5.36, 6.19, 15.72], [5.36, 9.29, 15.8], [2.68, 7.74, 17.17], [1.42, 7.02, 17.69], [3.94, 7.02, 17.69], [2.68, 9.19, 17.69], [-0.0, 9.29, 18.23], [5.36, 6.19, 19.79], [3.99, 8.49, 20.34], [1.46, 8.46, 20.37], [2.74, 6.29, 20.29], [2.74, 7.73, 20.84], [0.24, 6.04, 22.27], [2.73, 4.73, 22.32], [2.79, 7.66, 22.37], [0.19, 6.18, 23.8], [4.29, 5.46, 24.34], [1.43, 5.51, 24.44], [0.15, 7.66, 24.21], [2.93, 7.81, 24.71], [0.0, 9.29, 6.78], [3.94, 11.55, 7.15], [1.43, 11.57, 7.15], [2.67, 9.39, 7.14], [2.68, 10.84, 7.69], [5.36, 9.28, 9.09], [0.0, 12.39, 9.09], [2.68, 10.83, 9.23], [5.36, 9.29, 10.62], [1.42, 13.21, 11.13], [3.94, 13.2, 11.13], [0.0, 10.75, 11.13], [2.68, 10.84, 11.65], [-0.0, 12.39, 13.21], [1.26, 10.02, 13.75], [4.11, 10.02, 13.75], [2.68, 12.48, 13.75], [2.68, 13.93, 14.27], [0.0, 12.39, 15.64], [2.68, 10.84, 15.72], [2.68, 13.93, 15.8], [0.0, 12.39, 17.17], [4.11, 11.66, 17.69], [1.26, 11.66, 17.69], [-0.0, 13.84, 17.69], [2.68, 13.93, 18.23], [2.68, 10.84, 19.79], [1.19, 13.13, 20.41], [4.03, 13.1, 20.32], [5.32, 10.93, 20.31], [5.28, 12.37, 20.85], [2.35, 10.77, 22.32], [0.08, 9.36, 22.34], [5.17, 12.31, 22.38], [2.56, 10.86, 23.84], [1.4, 10.16, 24.59], [3.89, 10.18, 24.24], [2.58, 12.33, 24.32], [5.14, 12.36, 24.71], [2.68, 13.93, 6.78], [1.26, 16.2, 7.15], [4.12, 16.22, 7.15], [5.35, 14.04, 7.14], [5.36, 15.48, 7.69], [2.68, 13.93, 9.09], [2.68, 17.04, 9.09], [5.36, 15.47, 9.23], [2.68, 13.93, 10.62], [4.1, 17.85, 11.13], [1.26, 17.85, 11.13], [2.68, 15.39, 11.13], [5.36, 15.48, 11.65], [2.68, 17.03, 13.21], [3.94, 14.66, 13.75], [1.42, 14.66, 13.75], [-0.0, 17.13, 13.75], [5.36, 18.58, 14.27], [2.68, 17.03, 15.64], [5.36, 15.48, 15.72], [5.36, 18.58, 15.8], [2.68, 17.03, 17.17], [1.42, 16.3, 17.69], [3.94, 16.3, 17.69], [2.68, 18.48, 17.69], [-0.0, 18.58, 18.23], [5.36, 15.48, 19.79], [3.9, 17.75, 20.37], [1.38, 17.78, 20.34], [2.61, 15.58, 20.29], [2.62, 17.02, 20.84], [5.12, 15.33, 22.27], [2.63, 14.02, 22.32], [2.56, 16.95, 22.37], [5.18, 15.47, 23.8], [3.94, 14.79, 24.44], [1.08, 14.75, 24.34], [5.21, 16.95, 24.22], [2.43, 17.1, 24.71], [1.33, 12.79, 49.22], [4.06, 12.18, 49.05], [1.35, 0.69, 47.97], [1.34, 15.8, 47.51], [4.02, 13.95, 47.16], [1.36, 11.17, 46.24], [4.03, 17.15, 45.29], [1.34, 14.27, 44.56], [4.03, 14.52, 44.63], [4.03, 11.06, 43.7], [1.35, 17.27, 42.84], [4.02, 14.89, 42.12], [1.35, 12.67, 41.46], [4.03, 0.09, 40.58], [1.34, 15.78, 39.76], [4.03, 16.03, 39.83], [4.03, 12.58, 38.9], [1.35, 0.21, 38.04], [4.02, 16.4, 37.32], [1.35, 14.19, 36.67], [4.03, 1.61, 35.78], [1.34, 17.3, 34.97], [4.03, 17.55, 35.04], [4.03, 14.09, 34.1], [4.03, 11.01, 33.24], [4.02, 17.92, 32.52], [1.35, 15.7, 31.87], [1.23, 12.28, 30.96], [1.5, 0.36, 30.11], [4.15, 0.5, 30.14], [4.5, 15.6, 29.44], [4.88, 12.57, 28.08], [4.46, 0.36, 27.36], [1.79, 16.91, 27.71], [2.28, 13.94, 26.63], [4.02, 3.5, 49.22], [1.38, 2.89, 49.05], [4.04, 9.98, 47.97], [4.02, 6.51, 47.51], [1.34, 4.66, 47.16], [4.04, 1.89, 46.24], [1.35, 7.86, 45.29], [4.02, 4.98, 44.56], [1.35, 5.23, 44.63], [1.35, 1.78, 43.7], [4.03, 7.98, 42.84], [1.34, 5.6, 42.12], [4.03, 3.38, 41.46], [1.35, 9.38, 40.58], [4.02, 6.49, 39.76], [1.35, 6.74, 39.83], [1.35, 3.29, 38.9], [4.03, 9.5, 38.04], [1.34, 7.11, 37.32], [4.03, 4.9, 36.67], [1.35, 10.9, 35.78], [4.02, 8.01, 34.97], [1.35, 8.26, 35.04], [1.35, 4.8, 34.1], [1.35, 1.72, 33.24], [1.34, 8.63, 32.52], [4.03, 6.41, 31.87], [4.14, 2.99, 30.96], [3.86, 9.65, 30.12], [1.21, 9.79, 30.14], [0.86, 6.31, 29.44], [0.49, 3.28, 28.08], [0.9, 9.64, 27.37], [3.57, 7.62, 27.72], [3.09, 4.65, 26.63]], "relaxed_positions_A": [[0.0, 18.58, 6.78], [3.94, 2.27, 7.15], [1.43, 2.28, 7.15], [2.67, 0.1, 7.14], [2.68, 1.55, 7.69], [5.36, 18.57, 9.09], [0.0, 3.1, 9.09], [2.68, 1.54, 9.23], [5.36, 18.58, 10.62], [1.42, 3.92, 11.13], [3.94, 3.91, 11.13], [0.0, 1.46, 11.13], [2.68, 1.55, 11.65], [0.0, 3.1, 13.21], [1.26, 0.73, 13.75], [4.11, 0.73, 13.75], [2.68, 3.19, 13.75], [2.68, 4.64, 14.27], [0.0, 3.1, 15.64], [2.68, 1.55, 15.72], [2.68, 4.64, 15.8], [0.0, 3.1, 17.17], [4.11, 2.37, 17.69], [1.26, 2.37, 17.69], [0.0, 4.55, 17.69], [2.68, 4.64, 18.23], [2.68, 1.55, 19.79], [1.32, 3.81, 20.3], [4.16, 3.83, 20.36], [0.04, 1.64, 20.29], [0.07, 3.09, 20.83], [2.95, 1.51, 22.27], [5.26, 0.05, 22.34], [0.14, 3.05, 22.36], [2.77, 1.56, 23.8], [1.45, 0.89, 24.21], [3.95, 0.84, 24.5], [2.76, 3.03, 24.3], [0.19, 3.07, 24.72], [2.68, 4.64, 6.78], [1.26, 6.91, 7.15], [4.12, 6.93, 7.15], [5.35, 4.75, 7.14], [5.36, 6.19, 7.69], [2.68, 4.64, 9.09], [2.68, 7.75, 9.09], [5.36, 6.18, 9.23], [2.68, 4.64, 10.62], [4.1, 8.56, 11.13], [1.26, 8.56, 11.13], [2.68, 6.1, 11.13], [5.36, 6.19, 11.65], [2.68, 7.74, 13.21], [3.94, 5.37, 13.75], [1.42, 5.37, 13.75], [0.0, 7.84, 13.75], [5.36, 9.29, 14.27], [2.68, 7.74, 15.64], [5.36, 6.19, 15.72], [5.36, 9.29, 15.8], [2.68, 7.74, 17.17], [1.42, 7.02, 17.69], [3.94, 7.02, 17.69], [2.68, 9.19, 17.69], [0.0, 9.29, 18.23], [5.36, 6.19, 19.79], [3.98, 8.48, 20.32], [1.46, 8.46, 20.32], [2.74, 6.29, 20.27], [2.73, 7.73, 20.82], [0.18, 6.08, 22.23], [2.74, 4.71, 22.32], [2.75, 7.69, 22.34], [0.15, 6.18, 23.77], [4.26, 5.45, 24.31], [1.4, 5.48, 24.37], [0.13, 7.65, 24.21], [2.91, 7.81, 24.71], [0.0, 9.29, 6.78], [3.94, 11.55, 7.15], [1.43, 11.57, 7.15], [2.67, 9.39, 7.14], [2.68, 10.84, 7.69], [5.36, 9.28, 9.09], [0.0, 12.39, 9.09], [2.68, 10.83, 9.23], [5.36, 9.29, 10.62], [1.42, 13.21, 11.13], [3.94, 13.2, 11.13], [0.0, 10.75, 11.13], [2.68, 10.84, 11.65], [0.0, 12.39, 13.21], [1.26, 10.02, 13.75], [4.11, 10.02, 13.75], [2.68, 12.48, 13.75], [2.68, 13.93, 14.27], [0.0, 12.39, 15.64], [2.68, 10.84, 15.72], [2.68, 13.93, 15.8], [0.0, 12.39, 17.17], [4.11, 11.66, 17.69], [1.26, 11.66, 17.69], [0.0, 13.84, 17.69], [2.68, 13.93, 18.23], [2.68, 10.84, 19.79], [1.2, 13.12, 20.36], [4.04, 13.1, 20.29], [5.32, 10.93, 20.29], [5.3, 12.38, 20.83], [2.41, 10.8, 22.27], [0.1, 9.34, 22.34], [5.22, 12.34, 22.36], [2.59, 10.85, 23.8], [1.42, 10.13, 24.5], [3.91, 10.18, 24.21], [2.6, 12.32, 24.3], [5.18, 12.36, 24.72], [2.68, 13.93, 6.78], [1.26, 16.2, 7.15], [4.12, 16.22, 7.15], [5.35, 14.04, 7.14], [5.36, 15.48, 7.69], [2.68, 13.93, 9.09], [2.68, 17.04, 9.09], [5.36, 15.47, 9.23], [2.68, 13.93, 10.62], [4.1, 17.85, 11.13], [1.26, 17.85, 11.13], [2.68, 15.39, 11.13], [5.36, 15.48, 11.65], [2.68, 17.03, 13.21], [3.94, 14.66, 13.75], [1.42, 14.66, 13.75], [0.0, 17.13, 13.75], [5.36, 18.58, 14.27], [2.68, 17.03, 15.64], [5.36, 15.48, 15.72], [5.36, 18.58, 15.8], [2.68, 17.03, 17.17], [1.42, 16.3, 17.69], [3.94, 16.3, 17.69], [2.68, 18.48, 17.69], [0.0, 18.58, 18.23], [5.36, 15.48, 19.79], [3.91, 17.75, 20.32], [1.38, 17.77, 20.32], [2.63, 15.57, 20.27], [2.64, 17.02, 20.82], [5.19, 15.36, 22.23], [2.62, 14.0, 22.32], [2.61, 16.97, 22.34], [5.21, 15.47, 23.77], [3.96, 14.78, 24.37], [1.1, 14.74, 24.31], [5.24, 16.94, 24.22], [2.45, 17.1, 24.71], [1.3, 12.87, 49.04], [4.19, 12.26, 48.89], [1.37, 0.76, 47.78], [1.32, 15.9, 47.27], [4.0, 14.02, 46.99], [1.39, 11.26, 46.12], [4.06, 17.38, 45.14], [1.35, 14.25, 44.4], [4.04, 14.08, 44.38], [4.03, 11.48, 43.58], [1.36, 17.41, 42.77], [4.05, 15.09, 42.01], [1.36, 12.85, 41.25], [4.05, 0.22, 40.48], [1.38, 15.97, 39.65], [4.05, 16.23, 39.71], [3.98, 12.74, 38.79], [1.39, 0.35, 37.91], [4.1, 16.5, 37.19], [1.4, 14.31, 36.57], [4.1, 1.66, 35.73], [1.42, 17.46, 34.86], [4.1, 17.74, 34.92], [3.87, 14.17, 34.06], [3.87, 11.09, 33.04], [4.17, 17.87, 32.37], [1.5, 15.64, 31.96], [1.09, 12.26, 31.05], [1.64, 0.51, 29.95], [4.33, 0.37, 30.02], [4.64, 15.64, 29.45], [4.98, 12.6, 28.0], [4.6, 0.28, 27.3], [1.91, 16.91, 27.68], [2.34, 13.92, 26.65], [3.96, 3.58, 49.04], [1.49, 2.97, 48.89], [4.07, 10.05, 47.78], [3.97, 6.61, 47.27], [1.28, 4.73, 46.99], [4.06, 1.97, 46.12], [1.38, 8.1, 45.14], [4.0, 4.96, 44.4], [1.34, 4.79, 44.38], [1.35, 2.19, 43.58], [4.01, 8.12, 42.77], [1.3, 5.8, 42.01], [4.01, 3.56, 41.25], [1.32, 9.51, 40.48], [3.99, 6.68, 39.65], [1.32, 6.94, 39.71], [1.39, 3.45, 38.8], [3.97, 9.64, 37.91], [1.26, 7.21, 37.19], [3.96, 5.02, 36.57], [1.27, 10.95, 35.73], [3.94, 8.17, 34.86], [1.27, 8.45, 34.92], [1.5, 4.88, 34.06], [1.5, 1.8, 33.04], [1.19, 8.58, 32.37], [3.87, 6.35, 31.96], [4.27, 2.97, 31.05], [3.73, 9.81, 29.95], [1.04, 9.67, 30.02], [0.73, 6.35, 29.45], [0.38, 3.31, 28.0], [0.76, 9.58, 27.3], [3.46, 7.62, 27.69], [3.03, 4.63, 26.65]], "largest_force_eV_per_A": 0.024}, "notes_on_the_results": {"warnings": ["The slab of Ba₄As₂O carries a field, by which its levels are put 0.19 eV lower at the interface than in its middle. The values are less sure for that.", "In the joined cell, through much of the slab of Ba₄As₂O, some distances between neighbours have changed by about 0.4 Å beyond any strain, so it may no longer have the structure that is named.", "The film is thin, and has vacuum above it, so one under an electrode could keep more polarisation. Where the cell is wide enough, it may have lost its field by splitting into columns that are polarised in opposite directions, in a pattern that depends on the cell and can differ between the joined cell and the film alone. The comparison with measurements had nearly rigid films, and doesn't test a freed one.", "The pairs of endings were ranked with nearly rigid films, and another could come first if its film were freed too. The standard errors don't allow for that, or for a tie."]}, "run_times": ["structure search with the learned potential PET-MAD and D3 (226 atoms): 1,116 s on 16 vCPUs (AMD EPYC).", "r²SCAN+rVV10 potentials and edges of a bulk crystal in our DFT code, 2 runs (7 to 13 atoms): 6 s each on 16 vCPUs (AMD EPYC).", "HSE06 band edges of a bulk crystal in our DFT code, 2 runs (7 to 13 atoms): 10 to 11 s each on 16 vCPUs (AMD EPYC).", "r²SCAN+rVV10 relaxation of a slab in our DFT code, 2 runs (226 atoms): 5,949 to 5,996 s each on 16 vCPUs (AMD EPYC).", "r²SCAN+rVV10 relaxation of a slab in our DFT code, 5 runs (70 to 226 atoms): 163 to 1,693 s each on 16 vCPUs (AMD EPYC).", "r²SCAN+rVV10 single point of a slab in our DFT code, 5 runs (70 to 226 atoms): 59 to 410 s each on 16 vCPUs (AMD EPYC).", "r²SCAN+rVV10 single point of a slab in our DFT code, 3 runs (226 atoms): 172 to 258 s each on 32 vCPUs (AMD EPYC).", "r²SCAN+rVV10 single point of a slab in our DFT code (156 atoms): 73 s on 16 vCPUs (Intel Xeon).", "r²SCAN+rVV10 single point of a slab in our DFT code, 3 runs (70 atoms): 104 to 118 s each on 8 vCPUs (AMD EPYC).", "potentials and band edges of a bulk crystal in our DFT code, in r²SCAN+rVV10, 2 runs (7 to 13 atoms): 7 to 9 s each on 16 vCPUs (AMD EPYC, Intel Xeon).", "r²SCAN+rVV10 relaxation of a slab in our DFT code, by its own optimiser, 4 runs (70 to 226 atoms): 95 to 674 s each on 32 vCPUs (AMD EPYC).", "HSE06 band edges of Sr₃P₂O₈, at listed points and over the zone, in our DFT code (13 atoms): 11 s on 16 vCPUs (AMD EPYC).", "HSE06 band edges of Ba₄As₂O, at listed points and over the zone, in our DFT code (7 atoms): 14 s on 16 vCPUs (Intel Xeon)."]}